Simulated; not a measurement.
{"material": "P6₃/mmc Mg(0001) on P4₂/mnm CoF₂(101)", "family": "metals on semiconductors and insulators", "design": {"substrate": "CoF2", "film": "Mg", "fit": 1}, "method": "One abrupt interface between two stoichiometric slabs in vacuum, at 0 K, with the film strained to the substrate. Indices are on the axes of each space group's standard setting. Each crystal was relaxed beforehand in r²SCAN+rVV10 in VASP. The learned potential PET-MAD ranked its faces and endings, and with D3 chose the arrangement, and but for magnetic metals and some other magnets set the film's thinning and inner displacements and each slab's far face, which DFT holds as they are. r²SCAN+rVV10 in our DFT code (PAW, 480 eV, dipole correction) relaxed up to 6 Å on each side of the interface, and the same atoms of each slab alone, for up to three pairs of endings. The values are those of the pair with the highest work of separation less the cost of its two cuts, which is the potential's less what the bare slabs gain in DFT. Band edges are those of the unstrained bulk crystals in HSE06, plus any spin–orbit shift from r²SCAN in VASP, lined up by the atoms' potentials in each slab's middle, and followed to the interface along any field there.", "check_against_measurements": {"summary": "The barriers were compared with published measurements on 249 pairs, whatever face was measured and with a pair's two barriers related by its measured gap, and were 0.45 eV off for electrons and 0.53 for holes (root mean square), with the largest misses on wide gaps. Their differences between two substrates under one metal beat predicting none, though for electrons only narrowly without the gaps of over 5 eV, but those between two metals on one substrate didn't: they were 0.44 eV off against 0.38, though 70% of those measured at 0.2 eV or more had the right sign. The works were compared with those of 62 pairs, mostly from liquid drops on ceramics or glass and then raised by 28% (the median by which the solid metals' calculated surface energies exceed their liquids' measured surface tensions), and were 0.76 J/m² too high on average, most of all on nitrides, SiC and diamond, and their differences were worse than predicting none (1.04 against 0.54 J/m²). The dipole is unchecked. Where two metals' barriers were calculated to differ by 0.65 eV or more, the measured difference was typically a third of that, so a ranking of metals is the calculation's, and may not hold in real contacts. The 25 electron barriers that were calculated at 0.6 eV or less, with 1.5 eV or more for holes, were 0.5 eV too low on average. About a fifth of the library was added after this comparison: most of its magnets, ordered alloys and semimetals, every crystal of over 24 atoms, and those with Pr, Nd or a noble gas. Eleven electron barriers with those metals, seven of them Cr's, were then 0.77 eV off, or 0.43 without Cr on BN, which was 2.2 eV too low. Three more were stopped unfinished.", "properties": {"electron barrier": {"bar": "missed, with an error in a change of substrate of 0.63 eV, against a bar of 0.40 and 1.31 for predicting no change", "least_change_taken_as_resolved": "0.65 eV"}, "hole barrier": {"bar": "missed, with an error in a change of substrate of 0.80 eV, against a bar of 0.40 and 1.71 for predicting no change", "least_change_taken_as_resolved": "0.8 eV"}}, "failed": {"a barrier's change between two metals on one substrate": "an error of 0.44 eV, against a bar of 0.40 and 0.38 for predicting no change", "work of separation": "an error in a change of 1.04 J/m², against a bar of 0.45 and 0.54 for predicting no change"}}, "known_limit": "Against measurements of liquid metals on crystals with a gap, this method's works of separation did worse than predicting no change. They are those of ideal, clean faces, and can be many times the measured ones, above all on diamond, SiC and nitrides.", "warnings": ["HSE06 can miss a magnet's gap by over 1 eV. It makes those of iron(III)'s and chromium(III)'s oxides too wide, and those of manganese(II)'s compounds too narrow.", "Nothing tests how far the two crystals would react in time, or whether this interface could be grown. Other faces, endings or oxygen contents can give very different values."], "caution": "Some of these results are doubtful; see the notes after them.", "substrate": {"formula": "CoF2", "space_group": "P4_2/mnm", "lattice_lengths_A": [4.632, 4.632, 3.179], "face": "(101)", "cells_in_the_ending": 1, "outer_planes_before_relaxing": "F₂, Co₂ at 0.8 Å, F₂ at 1.6 Å, F₂ at 2.6 Å", "on_the_relaxed_bare_face": "each element's outermost atom lies at a depth of 0.0 Å for F and 0.8 Å for Co", "space_group_note": "The group is that without the spins. The cell was relaxed in a magnetic order of lower symmetry.", "hse06_gap_eV": 4.97, "r2scan_rvv10_gap_without_spin_orbit_coupling_eV": 1.71, "spin_orbit_coupling_included": false, "bare_ionisation_energy_eV": 7.57, "bare_electron_affinity_eV": 2.6}, "film": {"formula": "Mg", "space_group": "P6_3/mmc", "lattice_lengths_A": [3.142, 3.142, 5.236], "face": "(0001)", "cells_in_the_ending": 1, "outer_planes_before_relaxing": "Mg, Mg at 2.6 Å", "note": "The lattice lengths are the unstrained crystal's, and the bare levels the strained film's.", "bare_work_function_eV": 3.85}, "fit": "6 cells of Mg(0001) on 2 of CoF₂(101), with [1-100] along [10-1], in 52.0 Å² and 114 atoms; the film is strained by +3.2% and −1.7% in the plane and −0.3% along its normal", "values": {"electron_barrier_eV": 1.76, "hole_barrier_eV": 3.21, "work_of_separation_J_per_m2": 1.56, "shortest_distance_across_A": 1.96, "interface_dipole_eV": -0.52}, "standard_errors": {}, "definitions": {"electron_barrier_eV": "The substrate's conduction edge less the Fermi level.", "hole_barrier_eV": "The Fermi level less the substrate's valence edge.", "work_of_separation_J_per_m2": "The energy to part the interface into two relaxed slabs, with the film still strained.", "shortest_distance_across_A": "The shortest distance between an atom of the substrate and one of the film.", "interface_dipole_eV": "How far joining raises the film's levels against the substrate's, from where a common vacuum level puts them."}, "search": ["the learned potential PET-MAD, with D3's dispersion, relaxed 32 placings, and has a work of separation of 1.86 J/m² for this one", "CoF₂ ends, before relaxing and in one cell of its face, in F₂, Co₂ at 0.8 Å, F₂ at 1.6 Å, F₂ at 2.6 Å", "Mg ends, before relaxing and in one cell of its face, in Mg, Mg at 2.6 Å", "the potential has no spin, and was given Zn in place of Co"], "other_endings": [], "bonding": "shortest distance across 1.96 Å (Mg–F, the film's atom first); contacts within 1.17 times their covalent radii and 0.7 Å of both atoms' shortest: Mg–F 19.2 per nm² at 1.96–2.02 Å, Mg–Co 7.7 per nm² at 2.62–2.71 Å", "magnetism": ["bulk CoF₂ is antiferromagnetic, with 2.7 µB on Co, which came lowest from 7 collinear starts in VASP's r²SCAN before it was relaxed; longer and non-collinear orders weren't tried, and the real crystal's may differ", "in our DFT code's spheres, which differ from VASP's, its magnetic atoms nearest the interface have 1.8 µB on Co, against 2.5 µB on Co at the bare face; inside the slab they have 2.6 µB on Co", "CoF₂'s cells are counted as magnetic ones, and its slab's moments needn't cancel", "with spins started as in the bulk, the joined cell has 0.0 µB, and its parts 0.0"], "moments_of_the_structures_atoms_bohr_magnetons": [-0.0, 0.0, 2.52, -2.52, -0.02, 0.02, -0.03, 0.03, 2.57, -2.58, -0.02, 0.02, -0.02, 0.02, 2.58, -2.58, -0.02, 0.02, -0.02, 0.02, 2.58, -2.58, -0.02, 0.02, -0.02, 0.02, 2.58, -2.58, -0.02, 0.02, -0.02, 0.02, 2.53, -2.55, 0.04, 0.04, -0.04, 0.04, 1.83, -1.83, 0.03, 0.0, -0.0, 0.0, 2.52, -2.52, -0.02, 0.02, -0.03, 0.03, 2.57, -2.58, -0.02, 0.02, -0.02, 0.02, 2.58, -2.58, -0.02, 0.02, -0.02, 0.02, 2.58, -2.58, -0.02, 0.02, -0.02, 0.02, 2.58, -2.58, -0.02, 0.02, -0.02, 0.02, 2.55, -2.53, -0.04, -0.04, -0.01, 0.01, 2.36, -2.36, -0.0, -0.03, 0.0, -0.0, -0.0, 0.0, 0.0, -0.0, 0.0, -0.0, 0.0, 0.01, 0.0, -0.0, 0.0, 0.0, -0.01, -0.0, 0.0, -0.0, -0.0, 0.0, -0.0, -0.0, 0.0, -0.0, -0.0, 0.0, 0.0, 0.0, -0.0, -0.0], "structure": {"cell_A": [[0.0, 5.618, 0.0], [-9.263, 0.0, 0.0], [0.0, 0.0, 43.2]], "symbols": "F F Co Co F F F F Co Co F F F F Co Co F F F F Co Co F F F F Co Co F F F F Co Co F F F F Co Co F F F F Co Co F F F F Co Co F F F F Co Co F F F F Co Co F F F F Co Co F F F F Co Co F F F F Co Co F F Mg Mg Mg Mg Mg Mg Mg Mg Mg Mg Mg Mg Mg Mg Mg Mg Mg Mg Mg Mg Mg Mg Mg Mg Mg Mg Mg Mg Mg Mg", "substrate_atoms": 84, "positions_from_the_learned_potential_A": [[-3.23, 3.86, 6.96], [-3.72, 1.05, 6.97], [-9.12, 5.1, 7.76], [-2.46, 2.29, 7.76], [-1.41, 0.61, 8.45], [-0.91, 3.42, 8.45], [-3.22, 2.14, 9.62], [-3.73, 4.95, 9.61], [-0.03, 3.3, 10.32], [-2.28, 0.49, 10.32], [-1.41, 4.48, 11.12], [-0.9, 1.67, 11.12], [-3.23, 0.42, 12.16], [-3.72, 3.23, 12.16], [0.0, 1.58, 12.95], [-2.32, 4.39, 12.95], [-1.41, 2.74, 13.75], [-0.91, 5.55, 13.75], [-3.23, 4.24, 14.78], [-3.72, 1.43, 14.78], [0.0, 5.4, 15.57], [-2.32, 2.59, 15.57], [-1.41, 0.94, 16.37], [-0.91, 3.75, 16.37], [-3.23, 2.44, 17.4], [-3.72, 5.25, 17.4], [0.0, 3.6, 18.2], [-2.32, 0.79, 18.2], [-1.41, 4.76, 18.99], [-0.91, 1.95, 18.99], [-3.39, 0.47, 19.95], [-3.56, 3.28, 19.95], [-0.08, 1.91, 20.8], [-2.37, 4.57, 20.74], [-1.04, 3.4, 21.87], [-1.22, 0.42, 21.54], [-3.32, 4.51, 22.54], [-3.62, 1.7, 22.54], [-4.07, 0.11, 23.93], [-2.86, 2.92, 23.92], [-0.7, 5.48, 24.62], [-8.82, 3.06, 25.1], [-7.86, 3.86, 6.96], [-8.35, 1.05, 6.97], [-4.49, 5.1, 7.76], [-7.09, 2.29, 7.76], [-6.04, 0.61, 8.45], [-5.54, 3.42, 8.45], [-7.85, 2.14, 9.62], [-8.36, 4.95, 9.61], [-4.66, 3.3, 10.32], [-6.91, 0.49, 10.32], [-6.04, 4.48, 11.12], [-5.53, 1.67, 11.12], [-7.86, 0.42, 12.16], [-8.35, 3.23, 12.16], [-4.63, 1.58, 12.95], [-6.95, 4.39, 12.95], [-6.04, 2.74, 13.75], [-5.54, 5.55, 13.75], [-7.86, 4.24, 14.78], [-8.35, 1.43, 14.78], [-4.63, 5.4, 15.57], [-6.95, 2.59, 15.57], [-6.04, 0.94, 16.37], [-5.54, 3.75, 16.37], [-7.86, 2.44, 17.4], [-8.35, 5.25, 17.4], [-4.63, 3.6, 18.2], [-6.95, 0.79, 18.2], [-6.04, 4.76, 18.99], [-5.54, 1.95, 18.99], [-7.93, 0.66, 20.11], [-8.29, 3.47, 20.11], [-4.57, 1.76, 20.74], [-6.86, 4.72, 20.8], [-5.73, 3.23, 21.53], [-5.9, 0.58, 21.87], [-7.69, 4.17, 22.73], [-8.51, 1.35, 22.73], [-0.13, 5.02, 22.77], [-6.81, 2.2, 22.77], [-7.39, 0.25, 25.1], [-6.25, 2.66, 24.62], [-1.15, 3.98, 36.24], [-8.86, 4.98, 33.63], [-1.15, 3.98, 31.04], [-8.85, 4.99, 28.46], [-1.2, 3.96, 25.89], [-4.23, 3.98, 36.24], [-2.69, 4.98, 33.63], [-4.23, 3.98, 31.04], [-2.64, 4.98, 28.54], [-4.14, 4.05, 26.16], [-2.69, 1.17, 36.24], [-1.15, 2.17, 33.63], [-2.69, 1.17, 31.04], [-1.12, 2.18, 28.47], [-2.8, 1.24, 26.15], [-7.32, 3.98, 36.24], [-5.78, 4.98, 33.63], [-7.32, 3.98, 31.04], [-5.8, 4.99, 28.48], [-7.2, 4.0, 25.79], [-5.78, 1.17, 36.24], [-4.23, 2.17, 33.63], [-5.78, 1.17, 31.04], [-4.28, 2.17, 28.54], [-5.74, 1.15, 25.9], [-8.86, 1.17, 36.24], [-7.32, 2.17, 33.63], [-8.87, 1.17, 31.04], [-7.33, 2.18, 28.46], [-9.0, 1.2, 25.8]], "relaxed_positions_A": [[-3.23, 3.86, 6.96], [-3.72, 1.05, 6.97], [-9.12, 5.1, 7.76], [-2.46, 2.29, 7.76], [-1.41, 0.61, 8.45], [-0.91, 3.42, 8.45], [-3.22, 2.14, 9.62], [-3.73, 4.95, 9.61], [-0.03, 3.3, 10.32], [-2.28, 0.49, 10.32], [-1.41, 4.48, 11.12], [-0.9, 1.67, 11.12], [-3.23, 0.42, 12.16], [-3.72, 3.23, 12.16], [0.0, 1.58, 12.95], [-2.32, 4.39, 12.95], [-1.41, 2.74, 13.75], [-0.91, 5.55, 13.75], [-3.23, 4.24, 14.78], [-3.72, 1.43, 14.78], [0.0, 5.4, 15.57], [-2.32, 2.59, 15.57], [-1.41, 0.94, 16.37], [-0.91, 3.75, 16.37], [-3.23, 2.44, 17.4], [-3.72, 5.25, 17.4], [0.0, 3.6, 18.2], [-2.32, 0.79, 18.2], [-1.41, 4.76, 18.99], [-0.91, 1.95, 18.99], [-3.41, 0.42, 19.89], [-3.53, 3.23, 19.89], [-0.06, 1.87, 20.86], [-2.4, 4.54, 20.78], [-1.03, 3.34, 21.83], [-1.23, 0.38, 21.5], [-3.36, 4.41, 22.52], [-3.59, 1.6, 22.52], [-3.66, 0.07, 24.04], [-3.28, 2.88, 24.04], [-0.6, 5.54, 24.65], [-8.89, 3.1, 25.07], [-7.86, 3.86, 6.96], [-8.35, 1.05, 6.97], [-4.49, 5.1, 7.76], [-7.09, 2.29, 7.76], [-6.04, 0.61, 8.45], [-5.54, 3.42, 8.45], [-7.85, 2.14, 9.62], [-8.36, 4.95, 9.61], [-4.66, 3.3, 10.32], [-6.91, 0.49, 10.32], [-6.04, 4.48, 11.12], [-5.53, 1.67, 11.12], [-7.86, 0.42, 12.16], [-8.35, 3.23, 12.16], [-4.63, 1.58, 12.95], [-6.95, 4.39, 12.95], [-6.04, 2.74, 13.75], [-5.54, 5.55, 13.75], [-7.86, 4.24, 14.78], [-8.35, 1.43, 14.78], [-4.63, 5.4, 15.57], [-6.95, 2.59, 15.57], [-6.04, 0.94, 16.37], [-5.54, 3.75, 16.37], [-7.86, 2.44, 17.4], [-8.35, 5.25, 17.4], [-4.63, 3.6, 18.2], [-6.95, 0.79, 18.2], [-6.04, 4.76, 18.99], [-5.54, 1.95, 18.99], [-7.91, 0.66, 20.05], [-8.3, 3.47, 20.04], [-4.55, 1.73, 20.78], [-6.89, 4.68, 20.86], [-5.71, 3.19, 21.5], [-5.91, 0.53, 21.83], [-7.66, 4.1, 22.75], [-8.54, 1.29, 22.75], [-0.15, 4.94, 22.76], [-6.79, 2.13, 22.75], [-7.31, 0.29, 25.07], [-6.34, 2.72, 24.65], [-1.15, 4.0, 36.26], [-8.87, 4.99, 33.65], [-1.15, 4.0, 31.06], [-8.88, 5.01, 28.46], [-1.32, 4.01, 25.72], [-4.24, 4.0, 36.26], [-2.69, 4.99, 33.65], [-4.24, 4.0, 31.06], [-2.66, 5.0, 28.59], [-4.16, 4.11, 26.18], [-2.69, 1.19, 36.26], [-1.15, 2.18, 33.65], [-2.69, 1.19, 31.06], [-1.14, 2.21, 28.49], [-2.77, 1.3, 26.18], [-7.32, 4.0, 36.26], [-5.78, 4.99, 33.65], [-7.32, 4.0, 31.06], [-5.79, 5.02, 28.49], [-7.28, 4.05, 25.75], [-5.78, 1.19, 36.26], [-4.24, 2.18, 33.65], [-5.78, 1.19, 31.06], [-4.27, 2.19, 28.59], [-5.62, 1.2, 25.72], [-8.87, 1.19, 36.26], [-7.32, 2.18, 33.65], [-8.87, 1.19, 31.06], [-7.31, 2.2, 28.46], [-8.92, 1.25, 25.75]], "largest_force_eV_per_A": 0.048}, "notes_on_the_results": {"warnings": ["CoF₂'s d shells can be filled in several ways of nearly equal energy, and no lower one was sought, in the bulk or in a slab. Its gap and the work are less sure for that.", "The joined cell has rearranged, moving an atom of F in CoF₂ by 1.8 Å, and another search could end elsewhere.", "The crystals have begun to react or mix, and the values include that. These atoms have lost at least half of their shortest bonds to their own crystal, and are bonded to the other: 2 Co of CoF₂ (from F to Mg) and 4 F of CoF₂ (from Co to Mg)."]}, "run_times": ["structure search with the learned potential PET-MAD and D3 (114 atoms): 335 s on 16 vCPUs (AMD EPYC).", "r²SCAN+rVV10 potentials and edges of a bulk crystal in our DFT code (6 atoms): 6 s on 16 vCPUs (AMD EPYC).", "HSE06 band edges of a bulk crystal in our DFT code (6 atoms): 8 s on 16 vCPUs (AMD EPYC).", "r²SCAN+rVV10 relaxation of a slab in our DFT code, 3 runs (30 to 114 atoms): 18 to 2,519 s each on 16 vCPUs (AMD EPYC, Intel Xeon).", "r²SCAN+rVV10 single point of a slab in our DFT code (114 atoms): 495 s on 60 vCPUs (Intel Xeon).", "r²SCAN+rVV10 single point of a slab in our DFT code, 2 runs (30 to 84 atoms): 44 to 339 s each on 16 vCPUs (AMD EPYC, Intel Xeon)."]}